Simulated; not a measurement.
{"formula": "Sr3AgBiO6", "space_group": "R-3c", "property": "effective masses", "method": {"name": "r²SCAN without spin–orbit coupling or phonons, as the bare bands' conductivity masses, averaged over each edge's carriers at 300 K", "program": "The DFT code and BoltzTraP2 26.3.1", "known_error": "We have no test on bands as narrow as its holes', whose masses depend strongly on the functional, and whose real carriers often hop as small polarons, while in our tests the electrons' masses of 12 semiconductors were 8% off HSE06's."}, "notes": ["A carrier's mass is the harmonic mean over directions.", "The distance to the next band is the least at one k-point, among the states within 0.1 eV of the edge.", "Spin–orbit coupling on its heavy atoms can change the masses markedly.", "Coordinates of k are in the reciprocal axes of the conventional cell.", "The remaining notes are on the crystal's structure and ground state.", "r²SCAN puts Cu's and Ag's filled d levels too high, so such a compound's gap is typically 0.8 to 1.5 eV too narrow, and can close."], "structure": {"cell": {"a": 9.912, "c": 12.046}, "sites": [["Ag", "6a", 0, 0, 0.25], ["Sr", "18e", 0.3471, 0, 0.25], ["Bi", "6b", 0, 0, 0], ["O", "36f", 0.0297, 0.1893, 0.4013]], "relaxed_in": "r²SCAN", "starting_structure": "a guess, made by putting other elements into another crystal's structure, and relaxing or resizing it with learned potentials"}, "values": {"electron_mass_mₑ": 0.45, "electron_masses_by_direction_mₑ": {"in the ab plane": 0.45, "along c": 0.44}, "electron_density_of_states_mass_mₑ": 0.43, "effective_density_of_conduction_states_at_300_K_per_cm3": 7.2e+18, "conduction_bottom_at": "Γ", "distance_to_the_next_conduction_band_eV": 0.94, "hole_mass_mₑ": 5.3, "hole_masses_by_direction_mₑ": {"in the ab plane": 8.4, "along c": 3.1}, "hole_density_of_states_mass_mₑ": 13, "effective_density_of_valence_states_at_300_K_per_cm3": 1.1e+21, "valence_top_at": "near k = (0.07, 0, 0.81)", "distance_to_the_next_valence_band_eV": 0.0}, "ground_state": {"method": "r²SCAN", "program": "dft", "energy_above_hull_meV_per_atom": 3, "magnetic_order": "none"}, "run_times": {"this_property": ["r²SCAN single point with band energies, 5 runs (22 atoms, 32 k-points): from 9 s (bands at 26 k-points) to 44 s (bands at 320 k-points) on 16 vCPUs (AMD EPYC), summing to 2.0 min.", "r²SCAN single point with band energies (22 atoms, 32 k-points, bands at 1 k-point): 9 s on 4 vCPUs (AMD EPYC).", "BoltzTraP2, band interpolation and Boltzmann transport (22 atoms, 5 bands, 261 irreducible k-points): 4 s on 4 vCPUs (AMD EPYC).", "Together these used 33 vCPU-minutes."]}}